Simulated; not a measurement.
{"subject": "Segregation of Al to the Σ5 (001) twist boundary of Cu (fcc)", "series": ["Guests at the Σ5 (001) twist boundary of Cu (fcc), in which the guest changes", "Al at the grain boundaries of Cu (fcc), in which the boundary changes", "Al at the Σ5 (001) twist boundary of fcc metals, in which the host changes"], "method": "Plane-wave PAW r²SCAN, at a cutoff of 450 eV, with no spin–orbit coupling, zero-point energy or entropy. The periodic cell has 150 sites and one guest for every 0.64 nm² of the boundary, 8.0 Å from its images. Its size is fixed, and its second boundary, whose atoms are held, is 14.6 Å away. The learned potential PET-MAD proposed forms at the boundary from 35 starts. r²SCAN relaxed 7 of those forms, mostly the likeliest to be lowest. The perfect crystal, in a cell of 108 sites, was searched likewise. The starts had the guest both on sites and in holes, and an atom that it replaces goes to the perfect crystal. The boundary has more symmetry than the whole cell, so some of the forms that were relaxed may be near copies. Only the lowest of any that match is listed. A guest beside a vacancy wasn't tried, and a large one may lie lower there. Relaxations ran to 0.015 eV/Å, looser than the program's default, on 6 k-points with a Gaussian smearing of 0.25 eV. Each energy is a single point on 33 k-points, at a smearing of 0.15 eV, with a search for lower electronic states, extrapolated to no smearing. In those the program solves a few k-points and interpolates to the rest, which isn't its default, and the search's trials take a coarser mesh. The other cells' meshes are about as dense. The other methods are such single points on r²SCAN's lowest structures, scaled to their own volume of Cu: PBEsol (360 eV, lengths × 0.9964) and RPBE (360 eV, lengths × 1.0269). Neighbours are an element's atoms up to 1.25 times as far as its nearest. A segregation energy is a form's energy less that of the guest's lowest form in the perfect crystal, so a negative one means that the boundary binds it. Whether the guest would dissolve or precipitate isn't tested.", "known_errors": "In our tests on 14 cases in metals, twice the area moved the lowest segregation energy by 0.04 eV on average (6% of the mean size, and at most 0.20 eV), and the change in the work of separation by 0.05 eV on average (5% of the mean size, and at most 0.39 eV). Harder searches on other potentials found a form over 0.05 eV lower, in the bulk or at the boundary, in none of 40 random cases, and on the faces in 1 of 40.", "lab_check": "This sort missed its lab check, of segregation energies in metals. Differences between guests' enthalpies in one metal were off by 0.43 eV, or 139% of their measured size. The median of three of our higher-energy boundaries stood for a polycrystal. Ours is the lowest site's energy at 0 K, while a measurement is made hot, and averages over many sites.", "clean_boundary": {"method": "r²SCAN", "crystal": "fcc", "sigma": 5, "disorientation_deg": 36.87, "energy_J_m2": 0.824, "excess_volume_A": 0.3, "work_of_separation_J_m2": 2.66, "roomiest_hole_radius_A": 1.87, "roomiest_hole_radius_in_the_bulk_A": 1.79, "repeat_in_coincidence_cells": 1, "found_by": "A search of 11,328 trials on interatomic potentials, ranked by the learned PET-MAD, varied the grains' slide, the boundary's number of atoms and its repeat, at the crystal's composition. r²SCAN relaxed the lowest candidates, and this is the lowest of those that ended soundly, or the simplest that ties with it. Another form lies within 3% of its energy."}, "in_the_perfect_crystal": [{"form": "in place of Cu", "r²SCAN": {"site_without_the_guest": {"neighbours": "12 Cu at a mean 2.53 Å", "Voronoi_volume_A3": 11.4}, "guest_to_neighbours_A": {"Cu": [2.54, 2.54, 2.54, 2.54, 2.54, 2.54, 2.54, 2.54, 2.54, 2.54, 2.55, 2.55]}, "guest_Voronoi_volume_A3": 11.7, "largest_move_of_the_host_A": 0.02, "guest_Bader_charge_e": 1.75}}], "at_the_boundary": [{"form": "in place of Cu, 0.9 Å from the plane (the roomiest site)", "r²SCAN": {"site_without_the_guest": {"neighbours": "12 Cu at a mean 2.62 Å", "Voronoi_volume_A3": 13.0}, "guest_to_neighbours_A": {"Cu": [2.63, 2.63, 2.63, 2.63, 2.63, 2.63, 2.63, 2.63, 2.64, 2.64, 2.64, 2.64]}, "guest_Voronoi_volume_A3": 13.2, "largest_move_of_the_host_A": 0.03, "guest_Bader_charge_e": 1.48, "segregation_energy_eV": -0.1}}, {"form": "in place of Cu, 2.8 Å from the plane", "r²SCAN": {"site_without_the_guest": {"neighbours": "12 Cu at a mean 2.53 Å", "Voronoi_volume_A3": 11.5}, "guest_to_neighbours_A": {"Cu": [2.49, 2.51, 2.51, 2.54, 2.55, 2.56, 2.56, 2.56, 2.57, 2.58, 2.58, 2.64]}, "guest_Voronoi_volume_A3": 11.8, "largest_move_of_the_host_A": 0.03, "guest_Bader_charge_e": 1.73, "segregation_energy_eV": 0.0}}, {"form": "in place of Cu, 1.1 Å from the plane", "r²SCAN": {"site_without_the_guest": {"neighbours": "10 Cu at a mean 2.51 Å", "Voronoi_volume_A3": 12.2}, "guest_to_neighbours_A": {"Cu": [2.38, 2.49, 2.51, 2.53, 2.54, 2.55, 2.56, 2.59, 2.6, 2.66]}, "guest_Voronoi_volume_A3": 12.7, "largest_move_of_the_host_A": 0.09, "guest_Bader_charge_e": 1.64, "segregation_energy_eV": 0.01}}, {"form": "in place of Cu, 2.9 Å from the plane (the tightest site)", "r²SCAN": {"site_without_the_guest": {"neighbours": "12 Cu at a mean 2.52 Å", "Voronoi_volume_A3": 11.3}, "guest_to_neighbours_A": {"Cu": [2.52, 2.52, 2.53, 2.53, 2.53, 2.53, 2.53, 2.53, 2.57, 2.57, 2.57, 2.57]}, "guest_Voronoi_volume_A3": 11.6, "largest_move_of_the_host_A": 0.06, "guest_Bader_charge_e": 1.77, "segregation_energy_eV": 0.04}}], "lowest_form": {"segregation_energy_eV": {"r²SCAN": -0.1, "PBEsol": -0.13, "RPBE": -0.05}, "agreement": "In r²SCAN and PBEsol the boundary binds the guest. In RPBE the value is within 0.05 eV of zero. They span 0.08 eV, or 62% of the largest."}, "cohesion": {"method": "The cell is parted at the weakest cut that was found for the clean boundary (others may be as weak) by 13 Å of vacuum, with a dipole correction, and relaxed. The change in the work of separation is the guest's energy on the faces less that in its lowest form at the boundary (Rice and Wang's measure), so a positive one strengthens it and a negative one embrittles it. This is ideal brittle parting, with no plasticity, and it matters only as far as the guest gathers there. r²SCAN relaxed 2 of the potential's forms on the faces.", "lab_check": "This sort passed its lab check, of the sign of a guest's effect on cohesion in metals. Most of those measurements are loose, and the size of the change is unchecked.", "with_the_guest_in_its_lowest_form_on_or_just_under_either_face": {"form": "in place of Cu, in the outermost plane of a face", "r²SCAN": {"site_without_the_guest": {"neighbours": "8 Cu at a mean 2.51 Å"}, "guest_to_neighbours_A": {"Cu": [2.54, 2.54, 2.54, 2.54, 2.56, 2.56, 2.56, 2.56]}, "largest_move_of_the_host_A": 0.04, "guest_Bader_charge_e": 1.25, "change_in_work_function_eV": 0.0, "segregation_energy_eV": -0.08}, "change_in_work_of_separation_eV_per_guest": {"r²SCAN": 0.02, "PBEsol": 0.03, "RPBE": 0.13}, "at_this_coverage": {"r²SCAN": {"J_m2": 0.01, "percent_of_the_clean_work": 0.2}}, "agreement": "In RPBE it raises the work of separation of the boundary. In r²SCAN and PBEsol the value is within 0.05 eV of zero. They span 0.11 eV, or 85% of the largest."}, "with_the_guest_left_where_that_cut_finds_it": "the same form"}, "structure": {"about": "The lowest form at the boundary, relaxed in r²SCAN, in Å, from the guest outwards. The boundary is normal to z.", "cell": [[5.654, 5.654, 0.0], [-5.654, 5.654, 0.0], [-2.822, -0.526, 27.417]], "atoms": "Al 0.00 0.00 0.00; Cu -2.34 1.18 0.20; Cu -1.68 -0.55 1.95; Cu 0.55 -1.68 1.94; Cu 0.49 1.67 -1.97; Cu -1.17 -2.35 0.20; Cu 1.68 0.56 1.94; Cu 2.35 -1.17 0.19; Cu -0.55 1.69 1.95; Cu 1.17 2.35 0.19; Cu -1.69 0.49 -1.97; Cu 1.68 -0.51 -1.97; Cu -0.50 -1.69 -1.97; Cu -3.31 -1.13 0.19; Cu 1.14 -3.32 0.19; Cu 3.32 1.14 0.19; Cu -1.14 3.32 0.20; Cu 0.00 0.00 3.75; Cu 0.00 -0.01 -3.77; Cu 2.83 2.82 -1.75; Cu 2.82 -2.83 -1.75; Cu -0.51 3.97 -1.97; Cu 3.98 0.49 -1.97; Cu -3.99 0.57 1.94; Cu -0.56 -3.99 1.94; Cu -2.83 -2.82 2.00; Cu 3.99 -0.56 1.94; Cu -2.83 2.83 2.00; Cu 0.57 3.99 1.94; Cu 0.50 -3.99 -1.97; Cu -3.99 -0.51 -1.97; Cu -1.16 2.26 -3.71; Cu 2.27 1.15 -3.71; Cu 1.16 -2.28 -3.71; Cu -2.28 -1.17 -3.71; Cu -1.12 -2.26 3.74; Cu -2.26 1.13 3.74; Cu 2.26 -1.12 3.74; Cu 1.13 2.27 3.74; Cu 1.15 3.37 -3.71; Cu -3.39 1.14 -3.71; Cu 3.38 -1.16 -3.71; Cu -1.15 -3.39 -3.71; Cu 1.12 -3.39 3.74; Cu -3.39 -1.12 3.74; Cu 3.40 1.12 3.74; Cu -1.12 3.40 3.74; Cu 5.65 0.00 -0.03; Cu 0.56 1.69 -5.51; Cu -1.71 0.55 -5.51; Cu 1.70 -0.58 -5.51; Cu -0.57 -1.72 -5.51; Cu -1.69 -0.56 5.53; Cu 1.70 0.57 5.53; Cu -0.56 1.70 5.53; Cu 0.57 -1.69 5.54; Cu -5.65 0.00 3.75; Cu 5.65 -0.01 -3.78; Cu -0.57 3.94 -5.51; Cu 3.95 0.56 -5.51; Cu -3.95 -0.58 -5.51; Cu 2.82 2.81 -5.52; Cu -2.83 -2.82 5.52; Cu 0.57 -3.96 -5.51; Cu -2.83 2.83 5.52; Cu -0.57 -3.95 5.53; Cu 2.82 -2.84 -5.52; Cu -3.96 0.57 5.53; Cu 3.96 -0.56 5.53; Cu 0.57 3.96 5.54; Cu 0.00 -0.01 -7.29; Cu 0.00 0.01 7.31; Cu -1.13 2.24 -7.30; Cu 2.26 1.12 -7.31; Cu -2.26 1.14 7.30; Cu -2.26 -1.14 -7.30; Cu 1.13 -2.27 -7.30; Cu 1.13 2.26 7.31; Cu -1.14 -2.26 7.31; Cu 2.27 -1.13 7.31; Cu 1.13 3.38 -7.30; Cu 3.39 -1.14 -7.30; Cu -3.40 1.12 -7.31; Cu 3.39 1.14 7.30; Cu -3.38 -1.13 7.31; Cu -1.13 -3.41 -7.30; Cu 1.13 -3.39 7.31; Cu -1.14 3.39 7.32; Cu 0.57 -1.69 9.05; Cu 5.65 -0.01 -7.29; Cu -5.65 0.01 7.32; Cu -1.69 0.55 -9.09; Cu 1.69 -0.58 -9.09; Cu -0.57 -1.71 -9.09; Cu 0.56 1.68 -9.10; Cu -0.59 1.69 9.11; Cu -1.70 -0.54 9.11; Cu 1.72 0.58 9.11; Cu 0.57 3.96 9.05; Cu -0.57 3.94 -9.09; Cu 2.82 2.81 -9.09; Cu 3.96 0.55 -9.09; Cu -3.96 -0.58 -9.09; Cu 2.82 -2.84 -9.09; Cu -3.93 0.58 9.11; Cu -2.82 2.81 9.11; Cu 3.95 -0.54 9.11; Cu 0.56 -3.97 -9.10; Cu -0.59 -3.96 9.11; Cu -2.82 -2.85 9.11; Cu 0.07 -0.02 10.84; Cu 0.00 -0.02 -10.88; Cu -1.11 -2.19 10.84; Cu 1.06 2.28 10.84; Cu 2.24 -1.20 10.85; Cu -2.26 -1.15 -10.87; Cu -1.14 2.25 -10.88; Cu 2.27 1.11 -10.88; Cu 1.13 -2.27 -10.88; Cu -2.26 1.14 11.06; Cu 1.06 -3.37 10.84; Cu -3.41 -1.20 10.85; Cu -1.11 3.46 10.84; Cu 3.39 -1.15 -10.87; Cu -3.38 1.11 -10.88; Cu 1.13 3.38 -10.88; Cu 4.52 2.25 -10.88; Cu -2.26 -4.51 11.06; Cu -5.59 -0.02 10.84; Cu 5.65 -0.02 -10.88; Cu 0.57 1.68 -12.62; Cu -1.71 0.52 -12.68; Cu -0.59 -1.70 -12.68; Cu 1.72 -0.59 -12.68; Cu 0.57 -1.68 12.78; Cu -0.58 0.66 13.00; Cu 1.73 1.65 13.00; Cu 0.57 -3.97 -12.62; Cu 3.95 0.52 -12.68; Cu -0.59 3.95 -12.68; Cu 2.84 -2.82 -12.68; Cu -2.75 -0.52 13.00; Cu 2.84 2.83 -12.68; Cu 2.90 -0.52 13.00; Cu -1.76 -2.83 13.00; Cu -1.76 2.83 13.00; Cu -3.93 1.65 13.00; Cu 1.72 5.06 -12.68; Cu -5.09 -1.68 12.78; Cu -0.58 -5.00 13.00"}, "run_times": ["relaxations with the learned potential PET-MAD, which propose the guest's sites, 3 runs (108 to 150 atoms): 103 to 198 s each on 16 vCPUs (AMD EPYC, Intel Xeon).", "r²SCAN relaxation, 4 runs (108 to 109 atoms): 95 to 259 s each on 8 vCPUs (AMD EPYC).", "r²SCAN single point, with a search for lower electronic states, in the DFT code, 7 runs (108 to 150 atoms): 354 to 1,585 s each on 16 vCPUs (AMD EPYC, Intel Xeon).", "r²SCAN single point, with a search for lower electronic states, in the DFT code, 5 runs (108 to 150 atoms): 31 to 82 s each on one H200.", "PBEsol stresses of the perfect crystal, for its lattice, in the DFT code (1 atoms): 4 s on 16 vCPUs (AMD EPYC).", "PBEsol single point, with a search for lower electronic states, in the DFT code, 2 runs (108 atoms): 319 to 424 s each on 8 vCPUs (AMD EPYC).", "RPBE stresses of the perfect crystal, for its lattice, in the DFT code (1 atoms): 5 s on 16 vCPUs (AMD EPYC).", "RPBE single point, with a search for lower electronic states, in the DFT code, 2 runs (108 atoms): 466 to 614 s each on 8 vCPUs (AMD EPYC).", "r²SCAN relaxation, 2 runs (150 atoms): 11 to 13 s each on one H200.", "r²SCAN relaxation, 11 runs (150 atoms): 111 to 319 s each on 16 vCPUs (AMD EPYC, Intel Xeon).", "PBEsol single point, with a search for lower electronic states, in the DFT code, 2 runs (150 atoms): 785 to 820 s each on 16 vCPUs (AMD EPYC, Intel Xeon).", "RPBE single point, with a search for lower electronic states, in the DFT code, 2 runs (150 atoms): 765 to 862 s each on 16 vCPUs (AMD EPYC).", "PBEsol single point, with a search for lower electronic states, in the DFT code, 2 runs (150 atoms): 29 to 30 s each on one H200.", "RPBE single point, with a search for lower electronic states, in the DFT code, 2 runs (150 atoms): 31 to 33 s each on one H200."]}